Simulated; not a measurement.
{"series": "The clean faces of Rh in Fm-3m (225)", "what_changes": "the face and its ending", "about": "These values are gathered from the members' own records, and the series may have further members that aren't given here. A pair of members is compared in the methods that have both. The methods disagree on it if two put it in opposite orders, each by more than any stated margin, and it's otherwise too close to tell if one is within that margin. Signs are counted likewise. A percentage is null where the mean size is within the margin. Agreement between methods doesn't show that they're right.", "quantities": [{"quantity": "the surface energy, in J/m²", "methods_and_checks": ["Plane-wave PAW DFT, with no Hubbard U or spin–orbit coupling. rev-vdW-DF2 made the structures, and the other functionals are single points on those. Each energy had a search for lower electronic states, and is extrapolated to no smearing. optB88-vdW is close kin to rev-vdW-DF2, so their agreement shows little, and RPBE has no dispersion, which leaves layered and molecular crystals strained or unbound. Each slab is at least 12 Å thick, with the same ending on both sides and its middle held, and was shaken and relaxed in the face's smallest cell, so no larger reconstruction was searched. optB88-vdW and RPBE have spin on a slab only where rev-vdW-DF2 found a moment. Only the close-packed face and one stepped face were tried. The indices are those of a cell with sides of 3.811, 3.811 and 3.811 Å. These surface energies and work functions haven't been checked against measurements."], "members": [{"member": "(111), whose outer planes as cut, with their depths in Å, are Rh 0.0; Rh 2.2; Rh 4.4; Rh 6.6", "rev-vdW-DF2": 2.42, "r²SCAN+rVV10": 2.67, "optB88-vdW": 2.28, "RPBE": 1.8}, {"member": "(211), whose outer planes as cut, with their depths in Å, are Rh 0.0; Rh 0.8; Rh 1.6; Rh 2.3", "rev-vdW-DF2": 2.75, "r²SCAN+rVV10": 3.03, "optB88-vdW": 2.59, "RPBE": 2.11}], "agreement": {"margin": 0.03, "all methods": {"on_each_member's_sign": {"agree": 2, "disagree": 0}, "on_each_pair's_order": {"agree": 1, "disagree": 0}}, "r²SCAN+rVV10 against rev-vdW-DF2": {"on_each_member's_sign": {"agree": 2, "disagree": 0}, "on_each_pair's_order": {"agree": 1, "disagree": 0}, "mean_difference": 0.265, "mean_absolute_difference_as_percent_of_the_mean_size": 10.3, "mean_absolute_difference_in_changes_between_members_as_percent_of_their_mean_size": 9.1}, "optB88-vdW against rev-vdW-DF2": {"on_each_member's_sign": {"agree": 2, "disagree": 0}, "on_each_pair's_order": {"agree": 1, "disagree": 0}, "mean_difference": -0.15, "mean_absolute_difference_as_percent_of_the_mean_size": 5.8, "mean_absolute_difference_in_changes_between_members_as_percent_of_their_mean_size": 6.1}, "RPBE against rev-vdW-DF2": {"on_each_member's_sign": {"agree": 2, "disagree": 0}, "on_each_pair's_order": {"agree": 1, "disagree": 0}, "mean_difference": -0.63, "mean_absolute_difference_as_percent_of_the_mean_size": 24.4, "mean_absolute_difference_in_changes_between_members_as_percent_of_their_mean_size": 6.1}}}]}